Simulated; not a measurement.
{"material": "Pnma Pt₃Ge₂(001) on P4/nmm Bi₂OS₂(001)", "family": "metals on semiconductors and insulators", "design": {"substrate": "Bi2OS2", "film": "Pt3Ge2", "fit": 1}, "method": "One abrupt interface between two stoichiometric slabs in vacuum, at 0 K, with the film strained to the substrate. Indices are on the axes of each space group's standard setting. Each crystal was relaxed beforehand in r²SCAN+rVV10 in VASP. The learned potential PET-MAD ranked its faces and endings, and with D3 chose the arrangement, and but for magnetic metals and some other magnets set the film's thinning and inner displacements and each slab's far face, which DFT holds as they are. r²SCAN+rVV10 in our DFT code (PAW, 480 eV, dipole correction) relaxed up to 6 Å on each side of the interface, and the same atoms of each slab alone, for up to three pairs of endings. The values are those of the pair with the highest work of separation less the cost of its two cuts, which is the potential's less what the bare slabs gain in DFT. Band edges are those of the unstrained bulk crystals in HSE06, plus any spin–orbit shift, lined up by the atoms' potentials in each slab's middle, and followed to the interface along any field there. The spin–orbit shifts of Bi₂OS₂ are HSE06's own, on that build. They're how far the whole zone's edges move, against the mean potential, when the coupling is turned on.", "check_against_measurements": {"summary": "The barriers were compared with published measurements on 249 pairs, whatever face was measured and with a pair's two barriers related by its measured gap, and were 0.45 eV off for electrons and 0.53 for holes (root mean square), with the largest misses on wide gaps. Their differences between two substrates under one metal beat predicting none, though for electrons only narrowly without the gaps of over 5 eV, but those between two metals on one substrate didn't: they were 0.44 eV off against 0.38, though 70% of those measured at 0.2 eV or more had the right sign. The works were compared with those of 62 pairs, mostly from liquid drops on ceramics or glass and then raised by 28% (the median by which the solid metals' calculated surface energies exceed their liquids' measured surface tensions), and were 0.76 J/m² too high on average, most of all on nitrides, SiC and diamond, and their differences were worse than predicting none (1.04 against 0.54 J/m²). The dipole is unchecked. Where two metals' barriers were calculated to differ by 0.65 eV or more, the measured difference was typically a third of that, so a ranking of metals is the calculation's, and may not hold in real contacts. The 25 electron barriers that were calculated at 0.6 eV or less, with 1.5 eV or more for holes, were 0.5 eV too low on average. About a fifth of the library was added after this comparison: most of its magnets, ordered alloys and semimetals, every crystal of over 24 atoms, and those with Pr, Nd or a noble gas. Eleven electron barriers with those metals, seven of them Cr's, were then 0.77 eV off, or 0.43 without Cr on BN, which was 2.2 eV too low. Three more were stopped unfinished.", "properties": {"electron barrier": {"bar": "missed, with an error in a change of substrate of 0.63 eV, against a bar of 0.40 and 1.31 for predicting no change", "least_change_taken_as_resolved": "0.65 eV"}, "hole barrier": {"bar": "missed, with an error in a change of substrate of 0.80 eV, against a bar of 0.40 and 1.71 for predicting no change", "least_change_taken_as_resolved": "0.8 eV"}}, "failed": {"a barrier's change between two metals on one substrate": "an error of 0.44 eV, against a bar of 0.40 and 0.38 for predicting no change", "work of separation": "an error in a change of 1.04 J/m², against a bar of 0.45 and 0.54 for predicting no change"}}, "known_limit": "Against measurements of liquid metals on crystals with a gap, this method's works of separation did worse than predicting no change. They are those of ideal, clean faces, and can be many times the measured ones, above all on diamond, SiC and nitrides.", "warnings": ["Only those faces of Pt₃Ge₂ that have small cells were tried, so it may have one of lower energy.", "Nothing tests how far the two crystals would react in time, or whether this interface could be grown. Other faces, endings or oxygen contents can give very different values."], "caution": "Some of these results are doubtful; see the notes after them.", "substrate": {"formula": "Bi2OS2", "space_group": "P4/nmm", "lattice_lengths_A": [3.951, 3.951, 13.92], "face": "(001)", "cells_in_the_ending": 1, "outer_planes_before_relaxing": "S, Bi at 0.4 Å, S at 2.9 Å", "on_the_relaxed_bare_face": "each element's outermost atom lies at a depth of 0.0 Å for S, 0.3 Å for Bi and 5.4 Å for O", "hse06_gap_eV": 0.66, "r2scan_rvv10_gap_without_spin_orbit_coupling_eV": 1.16, "spin_orbit_coupling_included": true, "bare_ionisation_energy_eV": 5.43, "bare_electron_affinity_eV": 4.77}, "film": {"formula": "Pt3Ge2", "space_group": "Pnma", "lattice_lengths_A": [12.284, 7.568, 6.879], "face": "(001)", "cells_in_the_ending": 1, "outer_planes_before_relaxing": "Ge, Pt₅Ge₃ at 1.7 Å, Pt at 1.9 Å (the cut goes through a plane of Pt₆Ge₄, and leaves it partly filled, with Ge)", "on_the_relaxed_bare_face": "each element's outermost atom lies at a depth of 0.0 Å for Ge and 1.5 Å for Pt", "note": "The lattice lengths are the unstrained crystal's, and the bare levels the strained film's.", "bare_work_function_eV": 4.96}, "fit": "1 cell of Pt₃Ge₂(001) on 6 of Bi₂OS₂(001), with [010] along [100], in 93.7 Å² and 200 atoms; the film is strained by +4.4% and −3.5% in the plane and −0.5% along its normal", "values": {"electron_barrier_eV": null, "hole_barrier_eV": null, "work_of_separation_J_per_m2": 0.6, "shortest_distance_across_A": 2.32, "interface_dipole_eV": null}, "standard_errors": {"electron_barrier_eV": null, "hole_barrier_eV": null, "interface_dipole_eV": null}, "definitions": {"electron_barrier_eV": "The substrate's conduction edge less the Fermi level.", "hole_barrier_eV": "The Fermi level less the substrate's valence edge.", "work_of_separation_J_per_m2": "The energy to part the interface into two relaxed slabs, with the film still strained.", "shortest_distance_across_A": "The shortest distance between an atom of the substrate and one of the film.", "interface_dipole_eV": "How far joining raises the film's levels against the substrate's, from where a common vacuum level puts them.", "standard_errors": "Rough allowances for tied endings, a field in a slab, charge in r²SCAN's bands or a semimetal's gap on the k-mesh. They aren't statistical, and leave out the method's own error."}, "search": ["the learned potential PET-MAD, with D3's dispersion, relaxed 30 placings of 3 pairs of endings, and has a work of separation of 0.57 J/m² for this one", "Bi₂OS₂ ends, before relaxing and in one cell of its face, in S, Bi at 0.4 Å, S at 2.9 Å", "Pt₃Ge₂ ends, before relaxing and in one cell of its face, in Ge, Pt₅Ge₃ at 1.7 Å, Pt at 1.9 Å (the cut goes through a plane of Pt₆Ge₄, and leaves it partly filled, with Ge)"], "other_endings": null, "bonding": "shortest distance across 2.32 Å (Ge–S, the film's atom first); contacts within 1.17 times their covalent radii and 0.7 Å of both atoms' shortest: Ge–S 3.2 per nm² at 2.32–2.60 Å, Pt–S 1.1 per nm² at 2.54 Å, Pt–Bi 3.2 per nm² at 2.92–3.16 Å, Ge–Bi 1.1 per nm² at 3.10 Å", "structure": {"cell_A": [[7.902, 0.0, 0.0], [0.0, 11.852, 0.0], [0.0, 0.0, 56.0]], "symbols": "S Bi S Bi O O Bi S Bi S S Bi S Bi O O Bi S Bi S S Bi S Bi O O Bi S Bi S S Bi S Bi O O Bi S Bi S S Bi S Bi O O Bi S Bi S S Bi S Bi O O Bi S Bi S S Bi S Bi O O Bi S Bi S S Bi S Bi O O Bi S Bi S S Bi S Bi O O Bi S Bi S S Bi S Bi O O Bi S Bi S S Bi S Bi O O Bi S Bi S S Bi S Bi O O Bi S Bi S Ge Pt Pt Pt Ge Ge Pt Pt Ge Pt Pt Ge Pt Pt Ge Ge Ge Pt Pt Pt Pt Pt Pt Ge Ge Ge Pt Pt Ge Pt Pt Ge Pt Pt Ge Ge Ge Pt Pt Pt Pt Pt Pt Ge Ge Ge Pt Pt Ge Pt Pt Ge Pt Pt Ge Ge Ge Pt Pt Pt Pt Pt Pt Ge Ge Ge Pt Pt Ge Pt Pt Ge Pt Pt Ge Ge Pt Pt Pt Ge", "substrate_atoms": 120, "positions_from_the_learned_potential_A": [[0.0, 1.98, 7.56], [1.97, 0.0, 7.91], [1.98, 0.0, 10.39], [0.0, 1.98, 11.73], [0.0, 0.0, 12.98], [1.98, 1.98, 12.98], [1.98, 0.0, 14.24], [0.0, 1.98, 15.59], [0.0, 1.98, 18.09], [1.98, 0.0, 18.45], [0.0, 1.98, 21.43], [1.98, 0.0, 21.79], [1.98, 0.0, 24.3], [0.0, 1.98, 25.65], [0.0, 0.0, 26.9], [1.98, 1.98, 26.9], [1.98, 0.0, 28.16], [0.04, 1.91, 29.61], [7.81, 1.98, 32.24], [2.05, 0.09, 32.81], [0.0, 5.93, 7.56], [1.97, 3.95, 7.91], [1.98, 3.95, 10.39], [0.0, 5.93, 11.73], [0.0, 3.95, 12.98], [1.98, 5.93, 12.98], [1.98, 3.95, 14.24], [0.0, 5.93, 15.59], [0.0, 5.93, 18.09], [1.98, 3.95, 18.45], [0.0, 5.93, 21.43], [1.98, 3.95, 21.79], [1.98, 3.95, 24.3], [0.0, 5.93, 25.65], [0.0, 3.95, 26.9], [1.98, 5.93, 26.9], [1.98, 3.95, 28.16], [0.04, 6.0, 29.5], [7.87, 5.87, 32.03], [1.97, 3.97, 32.12], [0.0, 9.88, 7.56], [1.97, 7.9, 7.91], [1.98, 7.9, 10.39], [0.0, 9.88, 11.73], [0.0, 7.9, 12.98], [1.98, 9.88, 12.98], [1.98, 7.9, 14.24], [0.0, 9.88, 15.59], [0.0, 9.88, 18.09], [1.98, 7.9, 18.45], [0.0, 9.88, 21.43], [1.98, 7.9, 21.79], [1.98, 7.9, 24.3], [0.0, 9.88, 25.65], [0.0, 7.9, 26.9], [1.98, 9.88, 26.9], [1.98, 7.9, 28.16], [0.01, 9.84, 29.75], [7.83, 9.92, 32.23], [1.78, 7.87, 32.87], [3.95, 1.98, 7.56], [5.92, 0.0, 7.91], [5.93, 0.0, 10.39], [3.95, 1.98, 11.73], [3.95, 0.0, 12.98], [5.93, 1.98, 12.98], [5.93, 0.0, 14.24], [3.95, 1.98, 15.59], [3.95, 1.98, 18.09], [5.93, 0.0, 18.45], [3.95, 1.98, 21.43], [5.93, 0.0, 21.79], [5.93, 0.0, 24.3], [3.95, 1.98, 25.65], [3.95, 0.0, 26.9], [5.93, 1.98, 26.9], [5.93, 0.0, 28.16], [3.93, 1.9, 29.34], [3.93, 1.86, 31.83], [5.84, 0.01, 32.52], [3.95, 5.93, 7.56], [5.92, 3.95, 7.91], [5.93, 3.95, 10.39], [3.95, 5.93, 11.73], [3.95, 3.95, 12.98], [5.93, 5.93, 12.98], [5.93, 3.95, 14.24], [3.95, 5.93, 15.59], [3.95, 5.93, 18.09], [5.93, 3.95, 18.45], [3.95, 5.93, 21.43], [5.93, 3.95, 21.79], [5.93, 3.95, 24.3], [3.95, 5.93, 25.65], [3.95, 3.95, 26.9], [5.93, 5.93, 26.9], [5.93, 3.95, 28.16], [3.94, 5.99, 29.41], [3.7, 6.17, 31.92], [5.89, 3.92, 31.62], [3.95, 9.88, 7.56], [5.92, 7.9, 7.91], [5.93, 7.9, 10.39], [3.95, 9.88, 11.73], [3.95, 7.9, 12.98], [5.93, 9.88, 12.98], [5.93, 7.9, 14.24], [3.95, 9.88, 15.59], [3.95, 9.88, 18.09], [5.93, 7.9, 18.45], [3.95, 9.88, 21.43], [5.93, 7.9, 21.79], [5.93, 7.9, 24.3], [3.95, 9.88, 25.65], [3.95, 7.9, 26.9], [5.93, 9.88, 26.9], [5.93, 7.9, 28.16], [3.95, 9.87, 29.63], [3.87, 9.89, 32.2], [5.98, 7.94, 32.72], [0.44, 10.12, 48.44], [2.49, 9.8, 47.02], [4.84, 8.3, 46.69], [0.14, 8.24, 46.78], [2.54, 7.38, 46.74], [0.39, 4.23, 46.79], [4.04, 0.13, 46.74], [0.87, 0.19, 46.83], [6.36, 1.05, 46.74], [6.41, 10.48, 46.91], [2.46, 3.75, 45.22], [2.49, 1.32, 45.27], [4.95, 2.38, 45.21], [0.02, 2.3, 45.24], [0.59, 10.15, 45.2], [4.35, 10.15, 45.17], [6.41, 7.08, 45.26], [3.96, 6.05, 45.2], [1.01, 6.11, 45.23], [6.45, 4.67, 45.05], [6.42, 10.58, 43.63], [3.97, 0.19, 43.44], [0.96, 0.19, 43.48], [6.4, 1.2, 43.48], [0.63, 4.2, 43.5], [4.34, 4.2, 43.52], [4.92, 8.22, 43.47], [0.05, 8.23, 43.51], [2.5, 7.23, 43.44], [2.48, 9.7, 43.41], [6.42, 4.65, 41.99], [6.43, 7.11, 41.8], [3.99, 6.1, 41.76], [0.95, 6.11, 41.76], [0.3, 10.15, 41.78], [4.65, 10.14, 41.78], [2.47, 1.3, 41.77], [4.92, 2.32, 41.79], [0.03, 2.33, 41.79], [2.48, 3.76, 41.61], [2.48, 9.69, 40.24], [4.92, 8.25, 40.06], [0.03, 8.25, 40.06], [2.47, 7.23, 40.08], [0.3, 4.22, 40.07], [4.64, 4.22, 40.07], [3.99, 0.18, 40.08], [0.95, 0.18, 40.09], [6.43, 1.19, 40.05], [6.42, 10.58, 39.87], [2.44, 3.77, 38.55], [2.43, 1.31, 38.4], [4.89, 2.31, 38.35], [0.0, 2.34, 38.34], [0.6, 10.13, 38.35], [4.32, 10.13, 38.39], [6.46, 7.13, 38.36], [3.98, 6.1, 38.37], [0.97, 6.12, 38.36], [6.42, 4.66, 38.32], [6.4, 10.58, 36.79], [3.94, 0.18, 36.67], [0.97, 0.11, 36.67], [6.45, 1.14, 36.62], [0.95, 4.32, 36.5], [4.18, 4.12, 36.67], [4.91, 8.24, 36.69], [0.04, 8.34, 36.65], [2.48, 7.28, 36.64], [2.48, 9.7, 36.66], [6.58, 4.74, 35.48], [6.5, 7.16, 35.05], [4.11, 6.12, 35.11], [1.08, 6.25, 34.9], [4.54, 10.16, 35.13], [2.39, 1.34, 35.02], [4.86, 2.21, 35.07], [0.1, 2.38, 35.18], [2.54, 3.86, 34.58], [5.05, 4.19, 33.75]], "relaxed_positions_A": [[0.0, 1.98, 7.56], [1.97, 0.0, 7.91], [1.98, 0.0, 10.39], [0.0, 1.98, 11.73], [0.0, 0.0, 12.98], [1.98, 1.98, 12.98], [1.98, 0.0, 14.24], [0.0, 1.98, 15.59], [0.0, 1.98, 18.09], [1.98, 0.0, 18.45], [0.0, 1.98, 21.43], [1.98, 0.0, 21.79], [1.98, 0.0, 24.3], [0.0, 1.98, 25.65], [0.0, 0.0, 26.9], [1.98, 1.98, 26.9], [1.98, 0.0, 28.16], [0.05, 1.94, 29.63], [7.8, 2.01, 32.28], [2.04, 0.11, 32.83], [0.0, 5.93, 7.56], [1.97, 3.95, 7.91], [1.98, 3.95, 10.39], [0.0, 5.93, 11.73], [0.0, 3.95, 12.98], [1.98, 5.93, 12.98], [1.98, 3.95, 14.24], [0.0, 5.93, 15.59], [0.0, 5.93, 18.09], [1.98, 3.95, 18.45], [0.0, 5.93, 21.43], [1.98, 3.95, 21.79], [1.98, 3.95, 24.3], [0.0, 5.93, 25.65], [0.0, 3.95, 26.9], [1.98, 5.93, 26.9], [1.98, 3.95, 28.16], [0.03, 6.0, 29.53], [7.92, 5.9, 32.06], [2.02, 4.0, 32.16], [0.0, 9.88, 7.56], [1.97, 7.9, 7.91], [1.98, 7.9, 10.39], [0.0, 9.88, 11.73], [0.0, 7.9, 12.98], [1.98, 9.88, 12.98], [1.98, 7.9, 14.24], [0.0, 9.88, 15.59], [0.0, 9.88, 18.09], [1.98, 7.9, 18.45], [0.0, 9.88, 21.43], [1.98, 7.9, 21.79], [1.98, 7.9, 24.3], [0.0, 9.88, 25.65], [0.0, 7.9, 26.9], [1.98, 9.88, 26.9], [1.98, 7.9, 28.16], [0.01, 9.85, 29.62], [7.84, 9.92, 32.09], [1.86, 7.94, 32.71], [3.95, 1.98, 7.56], [5.92, 0.0, 7.91], [5.93, 0.0, 10.39], [3.95, 1.98, 11.73], [3.95, 0.0, 12.98], [5.93, 1.98, 12.98], [5.93, 0.0, 14.24], [3.95, 1.98, 15.59], [3.95, 1.98, 18.09], [5.93, 0.0, 18.45], [3.95, 1.98, 21.43], [5.93, 0.0, 21.79], [5.93, 0.0, 24.3], [3.95, 1.98, 25.65], [3.95, 0.0, 26.9], [5.93, 1.98, 26.9], [5.93, 0.0, 28.16], [3.93, 1.92, 29.36], [3.93, 1.86, 31.85], [5.9, 0.02, 32.34], [3.95, 5.93, 7.56], [5.92, 3.95, 7.91], [5.93, 3.95, 10.39], [3.95, 5.93, 11.73], [3.95, 3.95, 12.98], [5.93, 5.93, 12.98], [5.93, 3.95, 14.24], [3.95, 5.93, 15.59], [3.95, 5.93, 18.09], [5.93, 3.95, 18.45], [3.95, 5.93, 21.43], [5.93, 3.95, 21.79], [5.93, 3.95, 24.3], [3.95, 5.93, 25.65], [3.95, 3.95, 26.9], [5.93, 5.93, 26.9], [5.93, 3.95, 28.16], [3.92, 6.01, 29.43], [3.75, 6.16, 31.95], [5.87, 3.99, 31.69], [3.95, 9.88, 7.56], [5.92, 7.9, 7.91], [5.93, 7.9, 10.39], [3.95, 9.88, 11.73], [3.95, 7.9, 12.98], [5.93, 9.88, 12.98], [5.93, 7.9, 14.24], [3.95, 9.88, 15.59], [3.95, 9.88, 18.09], [5.93, 7.9, 18.45], [3.95, 9.88, 21.43], [5.93, 7.9, 21.79], [5.93, 7.9, 24.3], [3.95, 9.88, 25.65], [3.95, 7.9, 26.9], [5.93, 9.88, 26.9], [5.93, 7.9, 28.16], [3.94, 9.88, 29.59], [3.87, 9.91, 32.16], [5.99, 7.97, 32.65], [0.44, 10.1, 48.48], [2.49, 9.78, 47.06], [4.84, 8.29, 46.73], [0.14, 8.22, 46.82], [2.54, 7.36, 46.78], [0.39, 4.22, 46.83], [4.04, 0.12, 46.78], [0.87, 0.17, 46.87], [6.36, 1.03, 46.78], [6.41, 10.46, 46.95], [2.46, 3.73, 45.26], [2.49, 1.3, 45.31], [4.95, 2.36, 45.25], [0.02, 2.29, 45.28], [0.59, 10.13, 45.24], [4.35, 10.13, 45.21], [6.41, 7.07, 45.3], [3.96, 6.03, 45.24], [1.01, 6.1, 45.27], [6.45, 4.65, 45.09], [6.42, 10.56, 43.67], [3.97, 0.17, 43.48], [0.96, 0.17, 43.52], [6.4, 1.18, 43.52], [0.63, 4.18, 43.54], [4.34, 4.18, 43.56], [4.92, 8.21, 43.51], [0.05, 8.22, 43.55], [2.5, 7.21, 43.48], [2.47, 9.68, 43.45], [6.42, 4.64, 42.03], [6.43, 7.09, 41.84], [3.99, 6.08, 41.8], [0.95, 6.09, 41.8], [0.3, 10.13, 41.82], [4.64, 10.13, 41.82], [2.47, 1.29, 41.81], [4.92, 2.3, 41.83], [0.03, 2.31, 41.83], [2.47, 3.74, 41.65], [2.48, 9.67, 40.28], [4.92, 8.23, 40.1], [0.03, 8.24, 40.1], [2.47, 7.22, 40.12], [0.3, 4.2, 40.11], [4.64, 4.2, 40.11], [3.99, 0.16, 40.12], [0.95, 0.16, 40.13], [6.43, 1.17, 40.09], [6.42, 10.56, 39.91], [2.44, 3.75, 38.6], [2.42, 1.29, 38.45], [4.9, 2.31, 38.39], [0.0, 2.31, 38.37], [0.58, 10.11, 38.39], [4.32, 10.08, 38.43], [6.47, 7.12, 38.38], [3.96, 6.08, 38.4], [0.99, 6.12, 38.38], [6.42, 4.66, 38.35], [6.38, 10.53, 36.86], [3.96, 0.17, 36.78], [0.97, 0.12, 36.73], [6.45, 1.09, 36.64], [0.94, 4.24, 36.6], [4.21, 4.09, 36.7], [4.88, 8.21, 36.73], [0.07, 8.32, 36.66], [2.48, 7.28, 36.62], [2.48, 9.71, 36.71], [6.61, 4.78, 35.53], [6.5, 7.18, 35.08], [4.14, 6.1, 35.09], [1.09, 6.17, 34.98], [4.5, 10.16, 35.18], [2.36, 1.33, 35.07], [4.82, 2.12, 35.08], [0.03, 2.37, 35.18], [2.53, 3.85, 34.64], [5.07, 4.12, 33.87]], "largest_force_eV_per_A": 0.057}, "notes_on_the_results": {"warnings": ["The comparison with measurements had no search of the whole zone, and took every spin–orbit shift from r²SCAN, so it doesn't test how the edges of Bi₂OS₂ are found here."], "why_null": "Values of electron_barrier_eV, hole_barrier_eV, interface_dipole_eV and other_endings that aren't known to be sound are left out."}, "run_times": ["structure search with the learned potential PET-MAD and D3 (200 atoms): 352 s on 16 vCPUs (Intel Xeon).", "r²SCAN+rVV10 potentials and edges of a bulk crystal in our DFT code (10 atoms): 5 s on 16 vCPUs (AMD EPYC).", "HSE06 band edges of a bulk crystal in our DFT code (10 atoms): 9 s on 16 vCPUs (AMD EPYC).", "r²SCAN+rVV10 relaxation of a slab in our DFT code, 7 runs (80 to 200 atoms): 58 to 995 s each on 16 vCPUs (AMD EPYC, Intel Xeon).", "r²SCAN+rVV10 single point of a slab in our DFT code, 3 runs (200 atoms): 352 to 470 s each on 60 vCPUs (Intel Xeon).", "r²SCAN+rVV10 single point of a slab in our DFT code, 4 runs (80 to 120 atoms): 194 to 299 s each on 16 vCPUs (Intel Xeon).", "HSE06 band edges of Bi₂OS₂, at listed points and over the zone, in our DFT code (10 atoms): 23 s on 16 vCPUs (Intel Xeon).", "HSE06 band edges of Bi₂OS₂ over the zone, without and with spin–orbit coupling, each started from r²SCAN, in our DFT code (10 atoms): 63 s on 16 vCPUs (Intel Xeon)."]}